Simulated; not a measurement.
{"material": "I222 Ag₂BaSnSe₄(001) on P4₃2₁2 ZnP₂(001)", "family": "junctions of semiconductors and insulators", "design": {"substrate": "ZnP2", "film": "Ag2BaSnSe4", "fit": 1}, "method": "One abrupt interface between two stoichiometric slabs in vacuum, at 0 K, with the film strained to the substrate. Indices are on the axes of each space group's standard setting. Each crystal was relaxed beforehand in r²SCAN+rVV10 in VASP. The learned potential PET-MAD ranked its faces and endings, and with D3 chose the arrangement, and but for magnetic metals and some other magnets set the film's thinning and inner displacements and each slab's far face, which DFT holds as they are. r²SCAN+rVV10 in our DFT code (PAW, 480 eV, dipole correction) relaxed up to 6 Å on each side of the interface, and the same atoms of each slab alone, for up to three pairs of endings. The values are those of the pair with the highest work of separation less the cost of its two cuts, which is the potential's less what the bare slabs gain in DFT. Band edges are those of the unstrained bulk crystals in HSE06, plus any spin–orbit shift from r²SCAN in VASP, lined up by the atoms' potentials in each slab's middle, and followed to the interface along any field there.", "check_against_measurements": {"summary": "The valence offsets were compared with published measurements on 103 pairs, whatever face was measured, and the conduction offsets on 40, many of them derived from measured gaps. They were 0.91 and 0.93 eV off (root mean square). Half of the valence offsets were within 0.38 eV, but 19 missed by over 1 eV, and the worst by 3.9 eV. Sorted afterwards, those with a face that is said to be made neutral by a partly filled plane, or with a warning of a field, did no better than predicting no change, and those with a gap of over 6 eV were about 1.2 eV off. The work and the dipole are unchecked. About a fifth of the library was added after this comparison: most of its magnets, ordered alloys and semimetals, every crystal of over 24 atoms, and those with Pr, Nd or a noble gas.", "properties": {"valence offset": {"bar": "missed, with a mean error in a change of 0.92 eV, against a bar of 0.35 and 1.76 for predicting no change", "least_change_taken_as_resolved": "0.95 eV"}, "conduction offset": {"bar": "missed, with a mean error in a change of 0.70 eV, against a bar of 0.35 and 1.42 for predicting no change", "least_change_taken_as_resolved": "0.95 eV"}}}, "warnings": ["Nothing tests how far the two crystals would react in time, or whether this interface could be grown. Other faces, endings or oxygen contents can give very different values."], "substrate": {"formula": "ZnP2", "space_group": "P4_32_12", "lattice_lengths_A": [5.037, 5.037, 18.366], "face": "(001)", "cells_in_the_ending": 1, "outer_planes_before_relaxing": "ZnP, P₂ at 1.4 Å, ZnP at 2.7 Å", "on_the_relaxed_bare_face": "each element's outermost atom lies at a depth of 0.0 Å for P and 0.4 Å for Zn", "hse06_gap_eV": 2.12, "r2scan_rvv10_gap_without_spin_orbit_coupling_eV": 1.59, "spin_orbit_coupling_included": true, "bare_ionisation_energy_eV": 5.4, "bare_electron_affinity_eV": 3.27}, "film": {"formula": "Ag2BaSnSe4", "space_group": "I222", "lattice_lengths_A": [7.139, 7.479, 8.349], "face": "(001)", "cells_in_the_ending": 1, "outer_planes_before_relaxing": "AgSe₂, BaSn at 1.5 Å, AgSe₂ at 3.0 Å", "on_the_relaxed_bare_face": "each element's outermost atom lies at a depth of 0.0 Å for Se, 0.2 Å for Ag, 1.3 Å for Sn and 1.7 Å for Ba", "note": "The lattice lengths are the unstrained crystal's, and the bare levels the strained film's.", "hse06_gap_eV": 0.87, "r2scan_rvv10_gap_without_spin_orbit_coupling_eV": 0.39, "spin_orbit_coupling_included": true, "bare_ionisation_energy_eV": 4.95, "bare_electron_affinity_eV": 4.08}, "fit": "1 cell of Ag₂BaSnSe₄(001) on 2 of ZnP₂(001), with [100] along [110], in 50.7 Å² and 96 atoms; the film is strained by −0.2% and −4.8% in the plane and +3.3% along its normal", "values": {"valence_offset_eV": 0.37, "conduction_offset_eV": -0.88, "work_of_separation_J_per_m2": 0.75, "shortest_distance_across_A": 2.44, "interface_dipole_eV": -0.07, "alignment": "straddling (type I), with the lower conduction edge in Ag₂BaSnSe₄ and the higher valence edge in Ag₂BaSnSe₄"}, "standard_errors": {}, "definitions": {"valence_offset_eV": "The film's valence edge less the substrate's.", "conduction_offset_eV": "The film's conduction edge less the substrate's.", "work_of_separation_J_per_m2": "The energy to part the interface into two relaxed slabs, with the film still strained.", "shortest_distance_across_A": "The shortest distance between an atom of the substrate and one of the film.", "interface_dipole_eV": "How far joining raises the film's levels against the substrate's, from where a common vacuum level puts them."}, "search": ["the learned potential PET-MAD, with D3's dispersion, relaxed 32 placings, and has a work of separation of 0.78 J/m² for this one", "ZnP₂ ends, before relaxing and in one cell of its face, in ZnP, P₂ at 1.4 Å, ZnP at 2.7 Å", "Ag₂BaSnSe₄ ends, before relaxing and in one cell of its face, in AgSe₂, BaSn at 1.5 Å, AgSe₂ at 3.0 Å", "Ag₂BaSnSe₄ is chiral, and the search may have laid it in either hand"], "other_endings": [], "bonding": "shortest distance across 2.44 Å (Se–Zn, the film's atom first); contacts within 1.17 times their covalent radii and 0.7 Å of both atoms' shortest: Se–Zn 3.9 per nm² at 2.44–2.54 Å, Ag–P 2.0 per nm² at 2.50 Å, Ba–P 2.0 per nm² at 3.64 Å", "structure": {"cell_A": [[5.037, 5.037, 0.0], [-5.037, 5.037, 0.0], [0.0, 0.0, 56.0]], "symbols": "Zn P P P P Zn Zn P P P P Zn Zn P P P P Zn Zn P P P P Zn Zn P P P P Zn Zn P P P P Zn Zn P P P P Zn Zn P P P P Zn Ag Se Se Ba Sn Se Se Ag Ag Se Se Ba Sn Se Se Ag Ag Se Se Ba Sn Se Se Ag Ag Se Se Ba Sn Se Se Ag Ag Se Se Ba Sn Se Se Ag Ag Se Se Ba Sn Se Se Ag", "substrate_atoms": 48, "positions_from_the_learned_potential_A": [[2.03, 4.4, 6.93], [-1.41, 6.05, 6.52], [-2.4, 7.43, 7.87], [0.03, 0.04, 7.91], [0.97, 1.59, 9.11], [-0.7, 8.3, 9.26], [-3.29, 5.72, 11.11], [3.43, 4.04, 11.27], [-0.04, 9.98, 12.46], [-2.48, 7.46, 12.49], [-0.91, 6.56, 13.69], [0.77, 3.2, 13.84], [-1.84, 5.81, 15.7], [1.52, 4.12, 15.86], [2.42, 2.56, 17.05], [4.94, 5.0, 17.09], [-0.99, 8.46, 18.28], [0.69, 1.74, 18.44], [3.29, 4.32, 20.32], [-3.44, 6.03, 20.44], [0.05, 0.08, 21.66], [2.42, 2.63, 21.71], [0.94, 3.54, 22.99], [-0.73, 6.92, 22.87], [-3.0, 4.4, 6.93], [3.63, 6.05, 6.52], [2.63, 7.43, 7.87], [0.03, 5.07, 7.91], [0.97, 6.63, 9.11], [-0.7, 3.27, 9.26], [1.74, 5.72, 11.11], [-1.61, 4.04, 11.27], [-0.04, 4.94, 12.46], [2.56, 7.46, 12.49], [-0.91, 1.52, 13.69], [0.77, 8.24, 13.84], [3.2, 5.81, 15.7], [-3.52, 4.12, 15.86], [2.42, 7.6, 17.05], [-0.1, 5.0, 17.09], [-0.99, 3.43, 18.28], [0.69, 6.76, 18.43], [-1.75, 4.37, 20.27], [1.59, 5.97, 20.41], [0.04, 5.08, 21.64], [-2.61, 2.62, 21.56], [0.97, 8.57, 22.88], [-0.82, 1.92, 22.87], [3.63, 4.48, 49.31], [1.17, 4.1, 49.48], [-3.99, 4.85, 49.48], [1.11, 6.99, 47.78], [1.11, 1.96, 48.12], [-1.92, 6.96, 46.53], [-0.9, 2.0, 46.53], [3.63, 4.48, 46.34], [-1.4, 4.47, 45.2], [-3.95, 4.02, 45.1], [1.14, 4.93, 45.1], [1.11, 1.96, 43.65], [1.11, 6.99, 43.65], [-1.88, 1.95, 42.17], [-0.94, 7.0, 42.17], [-1.41, 4.48, 42.13], [3.63, 4.47, 40.85], [1.11, 4.01, 40.82], [-3.92, 4.94, 40.82], [1.11, 6.99, 39.34], [1.11, 1.96, 39.34], [-1.88, 6.99, 37.86], [-0.94, 1.97, 37.86], [3.63, 4.48, 37.82], [-1.4, 4.47, 36.54], [-3.93, 4.01, 36.51], [1.12, 4.94, 36.51], [1.11, 1.96, 35.03], [1.11, 6.99, 35.03], [-1.88, 1.95, 33.55], [-0.94, 7.0, 33.55], [-1.41, 4.48, 33.51], [3.63, 4.47, 32.23], [1.11, 4.01, 32.19], [-3.92, 4.94, 32.19], [1.11, 6.99, 30.72], [1.11, 1.96, 30.72], [-1.88, 6.9, 29.23], [-0.94, 1.89, 29.22], [3.72, 4.39, 29.11], [-1.56, 4.39, 28.05], [1.01, 8.94, 27.44], [1.05, 4.89, 28.12], [1.11, 2.16, 26.48], [1.11, 6.64, 26.3], [3.37, 6.26, 25.14], [-1.15, 6.2, 25.15], [-2.43, 3.94, 24.76]], "relaxed_positions_A": [[2.03, 4.4, 6.93], [-1.41, 6.05, 6.52], [-2.4, 7.43, 7.87], [0.03, 0.04, 7.91], [0.97, 1.59, 9.11], [-0.7, 8.3, 9.26], [-3.29, 5.72, 11.11], [3.43, 4.04, 11.27], [-0.04, 9.98, 12.46], [-2.48, 7.46, 12.49], [-0.91, 6.56, 13.69], [0.77, 3.2, 13.84], [-1.84, 5.81, 15.7], [1.52, 4.12, 15.86], [2.42, 2.56, 17.05], [4.94, 5.0, 17.09], [-1.0, 8.47, 18.3], [0.68, 1.75, 18.44], [3.29, 4.33, 20.33], [-3.46, 6.06, 20.47], [0.05, 0.09, 21.69], [2.43, 2.64, 21.74], [0.97, 3.58, 23.04], [-0.72, 6.93, 22.89], [-3.0, 4.4, 6.93], [3.63, 6.05, 6.52], [2.63, 7.43, 7.87], [0.03, 5.07, 7.91], [0.97, 6.63, 9.11], [-0.7, 3.27, 9.26], [1.74, 5.72, 11.11], [-1.61, 4.04, 11.27], [-0.04, 4.94, 12.46], [2.56, 7.46, 12.49], [-0.91, 1.52, 13.69], [0.77, 8.24, 13.84], [3.2, 5.81, 15.7], [-3.52, 4.12, 15.86], [2.42, 7.6, 17.05], [-0.1, 5.0, 17.09], [-1.0, 3.44, 18.29], [0.68, 6.78, 18.43], [-1.76, 4.39, 20.28], [1.57, 5.99, 20.44], [0.04, 5.08, 21.67], [-2.59, 2.63, 21.59], [1.0, 8.59, 22.92], [-0.79, 1.93, 22.9], [3.64, 4.51, 49.26], [1.18, 4.13, 49.43], [-3.98, 4.88, 49.43], [1.12, 7.02, 47.74], [1.12, 1.99, 48.08], [-1.91, 6.99, 46.49], [-0.89, 2.03, 46.49], [3.64, 4.51, 46.3], [-1.39, 4.5, 45.16], [-3.94, 4.05, 45.06], [1.15, 4.96, 45.05], [1.12, 1.99, 43.6], [1.12, 7.02, 43.6], [-1.87, 1.98, 42.13], [-0.93, 7.04, 42.12], [-1.4, 4.51, 42.09], [3.64, 4.5, 40.8], [1.12, 4.04, 40.77], [-3.91, 4.97, 40.77], [1.12, 7.02, 39.29], [1.12, 1.99, 39.29], [-1.87, 7.02, 37.82], [-0.93, 2.0, 37.81], [3.64, 4.51, 37.78], [-1.39, 4.5, 36.49], [-3.92, 4.04, 36.46], [1.13, 4.97, 36.46], [1.12, 1.99, 34.98], [1.12, 7.02, 34.98], [-1.87, 1.98, 33.51], [-0.93, 7.04, 33.5], [-1.4, 4.51, 33.47], [3.64, 4.5, 32.18], [1.12, 4.04, 32.15], [-3.91, 4.97, 32.15], [1.12, 7.02, 30.67], [1.12, 1.99, 30.67], [-1.86, 6.89, 29.22], [-0.92, 1.89, 29.18], [3.7, 4.38, 29.06], [-1.55, 4.38, 28.02], [0.99, 8.96, 27.45], [1.06, 4.92, 28.11], [1.13, 2.19, 26.4], [1.14, 6.68, 26.29], [3.38, 6.21, 25.17], [-1.11, 6.17, 25.18], [-2.36, 3.91, 24.75]], "largest_force_eV_per_A": 0.029}, "run_times": ["structure search with the learned potential PET-MAD and D3 (96 atoms): 225 s on 16 vCPUs (AMD EPYC).", "r²SCAN+rVV10 potentials and edges of a bulk crystal in our DFT code, 2 runs (8 to 24 atoms): 7 to 8 s each on 16 vCPUs (AMD EPYC).", "HSE06 band edges of a bulk crystal in our DFT code (24 atoms): 18 s on 60 vCPUs (AMD EPYC).", "HSE06 band edges of a bulk crystal in our DFT code (8 atoms): 16 s on 16 vCPUs (AMD EPYC).", "r²SCAN+rVV10 relaxation of a slab in our DFT code, 3 runs (48 to 96 atoms): 28 to 182 s each on 16 vCPUs (AMD EPYC).", "r²SCAN+rVV10 single point of a slab in our DFT code, 3 runs (48 to 96 atoms): 23 to 234 s each on 16 vCPUs (AMD EPYC, Intel Xeon)."]}